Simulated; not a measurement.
{"material": "P6/mmm BaAg₅(0001) on P-4m2 AlGaAs₂(100) [zincblende (110)]", "family": "metals on semiconductors and insulators", "design": {"substrate": "AlGaAs2", "film": "BaAg5", "fit": 1}, "method": "One abrupt interface between two stoichiometric slabs in vacuum, at 0 K, with the film strained to the substrate. Indices are on the axes of each space group's standard setting. Each crystal was relaxed beforehand in r²SCAN+rVV10 in VASP. The learned potential PET-MAD ranked its faces and endings, and with D3 chose the arrangement, and but for magnetic metals and some other magnets set the film's thinning and inner displacements and each slab's far face, which DFT holds as they are. r²SCAN+rVV10 in our DFT code (PAW, 480 eV, dipole correction) relaxed up to 6 Å on each side of the interface, and the same atoms of each slab alone, for up to three pairs of endings. The values are those of the pair with the highest work of separation less the cost of its two cuts, which is the potential's less what the bare slabs gain in DFT. Band edges are those of the unstrained bulk crystals in HSE06, plus any spin–orbit shift from r²SCAN in VASP, lined up by the atoms' potentials in each slab's middle, and followed to the interface along any field there.", "check_against_measurements": {"summary": "The barriers were compared with published measurements on 249 pairs, whatever face was measured and with a pair's two barriers related by its measured gap, and were 0.45 eV off for electrons and 0.53 for holes (root mean square), with the largest misses on wide gaps. Their differences between two substrates under one metal beat predicting none, though for electrons only narrowly without the gaps of over 5 eV, but those between two metals on one substrate didn't: they were 0.44 eV off against 0.38, though 70% of those measured at 0.2 eV or more had the right sign. The works were compared with those of 62 pairs, mostly from liquid drops on ceramics or glass and then raised by 28% (the median by which the solid metals' calculated surface energies exceed their liquids' measured surface tensions), and were 0.76 J/m² too high on average, most of all on nitrides, SiC and diamond, and their differences were worse than predicting none (1.04 against 0.54 J/m²). The dipole is unchecked. Where two metals' barriers were calculated to differ by 0.65 eV or more, the measured difference was typically a third of that, so a ranking of metals is the calculation's, and may not hold in real contacts. The 25 electron barriers that were calculated at 0.6 eV or less, with 1.5 eV or more for holes, were 0.5 eV too low on average. About a fifth of the library was added after this comparison: most of its magnets, ordered alloys and semimetals, every crystal of over 24 atoms, and those with Pr, Nd or a noble gas. Eleven electron barriers with those metals, seven of them Cr's, were then 0.77 eV off, or 0.43 without Cr on BN, which was 2.2 eV too low. Three more were stopped unfinished.", "properties": {"electron barrier": {"bar": "missed, with an error in a change of substrate of 0.63 eV, against a bar of 0.40 and 1.31 for predicting no change", "least_change_taken_as_resolved": "0.65 eV"}, "hole barrier": {"bar": "missed, with an error in a change of substrate of 0.80 eV, against a bar of 0.40 and 1.71 for predicting no change", "least_change_taken_as_resolved": "0.8 eV"}}, "failed": {"a barrier's change between two metals on one substrate": "an error of 0.44 eV, against a bar of 0.40 and 0.38 for predicting no change", "work of separation": "an error in a change of 1.04 J/m², against a bar of 0.45 and 0.54 for predicting no change"}}, "known_limit": "Against measurements of liquid metals on crystals with a gap, this method's works of separation did worse than predicting no change. They are those of ideal, clean faces, and can be many times the measured ones, above all on diamond, SiC and nitrides.", "warnings": ["Under this face, AlGaAs₂'s ordered cell has planes with unlike shares of Ga and Al, where a random alloy's are alike. So its bare levels and the values belong to this ordering and ending, and needn't be the alloy's.", "AlGaAs₂ is a small ordered cell, which stands for a crystal whose mixed atoms are usually disordered. Its gap and band edges may differ from a random one's by a few tenths of an eV.", "Nothing tests how far the two crystals would react in time, or whether this interface could be grown. Other faces, endings or oxygen contents can give very different values."], "substrate": {"formula": "AlGaAs2", "space_group": "P-4m2", "lattice_lengths_A": [3.996, 3.996, 5.672], "face": "(100)", "cells_in_the_ending": 1, "outer_planes_before_relaxing": "AlAs, GaAs at 2.0 Å", "on_the_relaxed_bare_face": "each element's outermost atom lies at a depth of 0.0 Å for As, 0.7 Å for Al and 2.1 Å for Ga", "hse06_gap_eV": 1.75, "r2scan_rvv10_gap_without_spin_orbit_coupling_eV": 1.46, "spin_orbit_coupling_included": true, "bare_ionisation_energy_eV": 5.41, "bare_electron_affinity_eV": 3.66}, "film": {"formula": "BaAg5", "space_group": "P6/mmm", "lattice_lengths_A": [5.825, 5.825, 4.541], "face": "(0001)", "cells_in_the_ending": 1, "outer_planes_before_relaxing": "Ag₃, BaAg₂ at 2.3 Å", "on_the_relaxed_bare_face": "each element's outermost atom lies at a depth of 0.0 Å for Ag and 2.1 Å for Ba", "note": "The lattice lengths are the unstrained crystal's, and the bare levels the strained film's.", "bare_work_function_eV": 4.23}, "fit": "4 cells of BaAg₅(0001) on 5 of AlGaAs₂(100), with [11-20] along [001], in 113.3 Å² and 192 atoms; the film is strained by −1.0% and −2.6% in the plane and +1.9% along its normal", "values": {"electron_barrier_eV": 1.1, "hole_barrier_eV": 0.65, "work_of_separation_J_per_m2": 1.18, "shortest_distance_across_A": 2.53, "interface_dipole_eV": -0.53}, "standard_errors": {"work_of_separation_J_per_m2": 0.02, "electron_barrier_eV": 0.08, "hole_barrier_eV": 0.08, "interface_dipole_eV": 0.69, "shortest_distance_across_A": 0.05}, "definitions": {"electron_barrier_eV": "The substrate's conduction edge less the Fermi level.", "hole_barrier_eV": "The Fermi level less the substrate's valence edge.", "work_of_separation_J_per_m2": "The energy to part the interface into two relaxed slabs, with the film still strained.", "shortest_distance_across_A": "The shortest distance between an atom of the substrate and one of the film.", "interface_dipole_eV": "How far joining raises the film's levels against the substrate's, from where a common vacuum level puts them.", "standard_errors": "Rough allowances for tied endings, a field in a slab, charge in r²SCAN's bands or a semimetal's gap on the k-mesh. They aren't statistical, and leave out the method's own error."}, "search": ["the learned potential PET-MAD, with D3's dispersion, relaxed 32 placings of 4 pairs of endings, and has a work of separation of 1.18 J/m² for this one", "AlGaAs₂ ends, before relaxing and in one cell of its face, in AlAs, GaAs at 2.0 Å", "BaAg₅ ends, before relaxing and in one cell of its face, in Ag₃, BaAg₂ at 2.3 Å", "AlGaAs₂'s indices are on its ordered cell's axes, and its (100) is the (110) face of its parent zincblende"], "other_endings": ["in the same DFT with BaAg₅ ending in BaAg₂, Ag₃ at 2.3 Å, which ranks 0.02 J/m² behind: electron barrier 0.94 eV, hole barrier 0.81 eV, dipole −1.79 eV and work of separation 1.16 J/m², with a bare work function of 2.81 eV for BaAg₅ and Ag–Al nearest across (its joined cell's furthest atom, of Ba, moved 0.71 Å)", "in the same DFT with AlGaAs₂ ending in GaAs, AlAs at 2.0 Å and BaAg₅ ending in BaAg₂, Ag₃ at 2.3 Å, which ranks 0.05 J/m² behind: electron barrier 0.97 eV, hole barrier 0.78 eV, dipole −1.92 eV and work of separation 1.14 J/m², with a bare ionisation energy of 5.51 eV for AlGaAs₂, a bare work function of 2.81 eV for BaAg₅ and Ag–Ga nearest across (its joined cell's furthest atom, of Ba, moved 0.63 Å)", "another pair of endings ties with the first, in this ranking or in the potential's alone, so its values could have come first"], "bonding": "shortest distance across 2.53 Å (Ag–As, the film's atom first); contacts within 1.17 times their covalent radii and 0.7 Å of both atoms' shortest: Ag–As 7.1 per nm² at 2.53–3.08 Å, Ag–Al 8.8 per nm² at 2.59–2.98 Å", "structure": {"cell_A": [[0.0, 5.672, 0.0], [-19.98, 0.0, 0.0], [0.0, 0.0, 50.4]], "symbols": "Ga As Al As Ga As Al As Ga As Al As Ga As Al As Ga As Al As Ga As Al As Ga As Al As Ga As Al As Ga As Al As Ga As Al As Ga As Al As Ga As Al As Ga As Al As Ga As Al As Ga As Al As Ga As Al As Ga As Al As Ga As Al As Ga As Al As Ga As Al As Ga As Al As Ga As Al As Ga As Al As Ga As Al As Ga As Al As Ga As Al As Ga As Al As Ga As Al As Ga As Al As Ga As Al As Ba Ag Ag Ag Ag Ag Ba Ag Ag Ag Ag Ag Ba Ag Ag Ag Ag Ag Ba Ag Ag Ag Ag Ag Ba Ag Ag Ag Ag Ag Ba Ag Ag Ag Ag Ag Ba Ag Ag Ag Ag Ag Ba Ag Ag Ag Ag Ag Ba Ag Ag Ag Ag Ag Ba Ag Ag Ag Ag Ag Ba Ag Ag Ag Ag Ag Ba Ag Ag Ag Ag Ag", "substrate_atoms": 120, "positions_from_the_learned_potential_A": [[-15.99, 5.25, 7.76], [-13.99, 4.08, 7.07], [-13.99, 2.85, 9.2], [-15.99, 1.43, 9.32], [-15.98, 5.65, 11.31], [-13.98, 4.22, 11.27], [-13.99, 2.84, 13.29], [-15.98, 1.42, 13.29], [-15.98, 0.0, 15.29], [-13.99, 4.25, 15.29], [-13.99, 2.84, 17.29], [-15.98, 1.42, 17.29], [-15.98, 0.0, 19.29], [-13.99, 4.25, 19.29], [-13.99, 2.84, 21.28], [-15.98, 1.42, 21.28], [-15.98, 0.0, 23.28], [-13.99, 4.25, 23.28], [-13.97, 2.83, 25.27], [-15.98, 1.46, 25.25], [-15.92, 0.03, 27.21], [-13.96, 4.25, 27.26], [-13.92, 3.02, 29.37], [-15.91, 1.5, 29.17], [-11.99, 5.25, 7.76], [-9.99, 4.08, 7.07], [-9.99, 2.85, 9.2], [-11.99, 1.43, 9.32], [-11.98, 5.65, 11.31], [-9.99, 4.22, 11.27], [-9.99, 2.84, 13.29], [-11.99, 1.42, 13.29], [-11.99, 0.0, 15.29], [-9.99, 4.25, 15.29], [-9.99, 2.84, 17.29], [-11.99, 1.42, 17.29], [-11.99, 0.0, 19.29], [-9.99, 4.25, 19.29], [-9.99, 2.84, 21.28], [-11.99, 1.42, 21.28], [-11.99, 0.0, 23.28], [-9.99, 4.25, 23.28], [-10.0, 2.82, 25.27], [-11.98, 1.41, 25.29], [-11.98, 5.66, 27.29], [-10.01, 4.17, 27.33], [-9.94, 2.57, 29.23], [-12.12, 1.32, 29.36], [-7.99, 5.25, 7.76], [-6.0, 4.08, 7.07], [-5.99, 2.85, 9.2], [-7.99, 1.43, 9.32], [-7.99, 5.65, 11.31], [-5.99, 4.22, 11.27], [-5.99, 2.84, 13.29], [-7.99, 1.42, 13.29], [-7.99, 0.0, 15.29], [-5.99, 4.25, 15.29], [-5.99, 2.84, 17.29], [-7.99, 1.42, 17.29], [-7.99, 0.0, 19.29], [-5.99, 4.25, 19.29], [-5.99, 2.84, 21.28], [-7.99, 1.42, 21.28], [-7.99, 0.0, 23.28], [-5.99, 4.25, 23.28], [-6.0, 2.82, 25.27], [-8.0, 1.4, 25.29], [-8.0, 5.54, 27.21], [-5.97, 4.18, 27.31], [-6.08, 2.61, 29.2], [-7.99, 1.03, 29.35], [-4.0, 5.25, 7.76], [-2.0, 4.08, 7.07], [-2.0, 2.85, 9.2], [-4.0, 1.43, 9.32], [-3.99, 5.65, 11.31], [-2.0, 4.22, 11.27], [-2.0, 2.84, 13.29], [-4.0, 1.42, 13.29], [-4.0, 0.0, 15.29], [-2.0, 4.25, 15.29], [-2.0, 2.84, 17.29], [-4.0, 1.42, 17.29], [-4.0, 0.0, 19.29], [-2.0, 4.25, 19.29], [-2.0, 2.84, 21.28], [-4.0, 1.42, 21.28], [-4.0, 0.0, 23.28], [-2.0, 4.25, 23.28], [-2.02, 2.84, 25.28], [-4.01, 1.42, 25.29], [-4.01, 0.01, 27.3], [-2.02, 4.28, 27.27], [-2.1, 3.02, 29.36], [-3.92, 1.34, 29.38], [-0.0, 5.25, 7.76], [-17.98, 4.08, 7.07], [-17.98, 2.85, 9.2], [-0.0, 1.43, 9.32], [-19.98, 5.65, 11.31], [-17.98, 4.22, 11.27], [-17.98, 2.84, 13.29], [0.0, 1.42, 13.29], [0.0, 0.0, 15.29], [-17.98, 4.25, 15.29], [-17.98, 2.84, 17.29], [0.0, 1.42, 17.29], [0.0, 0.0, 19.29], [-17.98, 4.25, 19.29], [-17.98, 2.84, 21.28], [0.0, 1.42, 21.28], [0.0, 0.0, 23.28], [-17.98, 4.25, 23.28], [-17.99, 2.87, 25.29], [-0.01, 1.46, 25.26], [-0.05, 0.05, 27.25], [-17.98, 4.37, 27.25], [-17.96, 2.81, 29.07], [-0.06, 1.54, 29.21], [-18.14, 5.16, 43.33], [-14.85, 5.17, 42.98], [-16.44, 2.32, 42.99], [-15.64, 3.74, 40.68], [-18.14, 2.32, 40.7], [-15.64, 0.91, 40.68], [-18.14, 5.16, 38.38], [-14.81, 5.16, 38.38], [-16.47, 2.32, 38.38], [-15.61, 3.72, 36.07], [-18.14, 2.32, 36.09], [-15.61, 0.89, 36.09], [-18.13, 5.12, 33.84], [-14.78, 5.15, 33.75], [-16.41, 2.27, 33.8], [-15.62, 3.62, 31.37], [-18.16, 2.5, 31.62], [-15.76, 0.71, 31.55], [-13.15, 2.33, 43.33], [-9.86, 2.33, 42.98], [-11.44, 5.16, 42.99], [-10.65, 0.9, 40.68], [-13.15, 5.16, 40.7], [-10.65, 3.74, 40.68], [-13.15, 2.32, 38.38], [-9.82, 2.32, 38.38], [-11.48, 5.16, 38.38], [-10.66, 0.91, 36.06], [-13.14, 5.15, 36.05], [-10.65, 3.75, 36.06], [-13.13, 2.32, 33.49], [-9.8, 2.34, 33.78], [-11.51, 5.18, 33.74], [-10.62, 0.94, 31.49], [-13.18, 5.0, 31.13], [-10.63, 3.83, 31.44], [-8.15, 5.16, 43.33], [-4.86, 5.17, 42.98], [-6.45, 2.32, 42.99], [-5.65, 3.74, 40.68], [-8.15, 2.32, 40.7], [-5.65, 0.91, 40.68], [-8.15, 5.16, 38.38], [-4.82, 5.16, 38.38], [-6.48, 2.32, 38.38], [-5.65, 3.76, 36.05], [-8.15, 2.35, 36.08], [-5.64, 0.92, 36.07], [-8.14, 5.21, 33.64], [-4.79, 5.22, 33.73], [-6.5, 2.34, 33.78], [-5.65, 3.85, 31.46], [-8.14, 2.6, 31.47], [-5.68, 0.96, 31.43], [-3.16, 2.33, 43.33], [-19.85, 2.33, 42.98], [-1.45, 5.16, 42.99], [-0.66, 0.9, 40.68], [-3.16, 5.16, 40.7], [-0.66, 3.74, 40.68], [-3.16, 2.32, 38.38], [-19.81, 2.32, 38.38], [-1.49, 5.16, 38.38], [-0.69, 0.9, 36.11], [-3.17, 5.16, 36.06], [-0.69, 3.73, 36.07], [-3.18, 2.35, 33.49], [-19.87, 2.27, 33.83], [-1.53, 5.19, 33.77], [-0.53, 0.73, 31.55], [-3.1, 5.04, 31.1], [-0.73, 3.64, 31.49]], "relaxed_positions_A": [[-15.99, 5.25, 7.76], [-13.99, 4.08, 7.07], [-13.99, 2.85, 9.2], [-15.99, 1.43, 9.32], [-15.98, 5.65, 11.31], [-13.98, 4.22, 11.27], [-13.99, 2.84, 13.29], [-15.98, 1.42, 13.29], [-15.98, 0.0, 15.29], [-13.99, 4.25, 15.29], [-13.99, 2.84, 17.29], [-15.98, 1.42, 17.29], [-15.98, 0.0, 19.29], [-13.99, 4.25, 19.29], [-13.99, 2.84, 21.28], [-15.98, 1.42, 21.28], [-15.98, 0.0, 23.28], [-13.99, 4.25, 23.28], [-13.97, 2.83, 25.28], [-15.99, 1.46, 25.25], [-15.94, 0.04, 27.22], [-13.98, 4.26, 27.26], [-13.93, 3.0, 29.36], [-15.94, 1.53, 29.16], [-11.99, 5.25, 7.76], [-9.99, 4.08, 7.07], [-9.99, 2.85, 9.2], [-11.99, 1.43, 9.32], [-11.98, 5.65, 11.31], [-9.99, 4.22, 11.27], [-9.99, 2.84, 13.29], [-11.99, 1.42, 13.29], [-11.99, 0.0, 15.29], [-9.99, 4.25, 15.29], [-9.99, 2.84, 17.29], [-11.99, 1.42, 17.29], [-11.99, 0.0, 19.29], [-9.99, 4.25, 19.29], [-9.99, 2.84, 21.28], [-11.99, 1.42, 21.28], [-11.99, 0.0, 23.28], [-9.99, 4.25, 23.28], [-10.0, 2.82, 25.28], [-11.98, 1.4, 25.29], [-12.0, 5.66, 27.29], [-10.03, 4.18, 27.33], [-9.96, 2.59, 29.22], [-12.11, 1.34, 29.35], [-7.99, 5.25, 7.76], [-6.0, 4.08, 7.07], [-5.99, 2.85, 9.2], [-7.99, 1.43, 9.32], [-7.99, 5.65, 11.31], [-5.99, 4.22, 11.27], [-5.99, 2.84, 13.29], [-7.99, 1.42, 13.29], [-7.99, 0.0, 15.29], [-5.99, 4.25, 15.29], [-5.99, 2.84, 17.29], [-7.99, 1.42, 17.29], [-7.99, 0.0, 19.29], [-5.99, 4.25, 19.29], [-5.99, 2.84, 21.28], [-7.99, 1.42, 21.28], [-7.99, 0.0, 23.28], [-5.99, 4.25, 23.28], [-5.99, 2.82, 25.28], [-8.0, 1.4, 25.29], [-8.01, 5.54, 27.21], [-5.97, 4.2, 27.31], [-6.05, 2.62, 29.19], [-7.99, 1.11, 29.29], [-4.0, 5.25, 7.76], [-2.0, 4.08, 7.07], [-2.0, 2.85, 9.2], [-4.0, 1.43, 9.32], [-3.99, 5.65, 11.31], [-2.0, 4.22, 11.27], [-2.0, 2.84, 13.29], [-4.0, 1.42, 13.29], [-4.0, 0.0, 15.29], [-2.0, 4.25, 15.29], [-2.0, 2.84, 17.29], [-4.0, 1.42, 17.29], [-4.0, 0.0, 19.29], [-2.0, 4.25, 19.29], [-2.0, 2.84, 21.28], [-4.0, 1.42, 21.28], [-4.0, 0.0, 23.28], [-2.0, 4.25, 23.28], [-2.01, 2.85, 25.29], [-4.0, 1.41, 25.29], [-4.0, 0.01, 27.3], [-2.02, 4.28, 27.27], [-2.1, 3.0, 29.36], [-3.93, 1.35, 29.37], [-0.0, 5.25, 7.76], [-17.98, 4.08, 7.07], [-17.98, 2.85, 9.2], [-0.0, 1.43, 9.32], [-19.98, 5.65, 11.31], [-17.98, 4.22, 11.27], [-17.98, 2.84, 13.29], [0.0, 1.42, 13.29], [0.0, 0.0, 15.29], [-17.98, 4.25, 15.29], [-17.98, 2.84, 17.29], [0.0, 1.42, 17.29], [0.0, 0.0, 19.29], [-17.98, 4.25, 19.29], [-17.98, 2.84, 21.28], [0.0, 1.42, 21.28], [0.0, 0.0, 23.28], [-17.98, 4.25, 23.28], [-17.99, 2.87, 25.3], [-0.01, 1.45, 25.26], [-0.05, 0.06, 27.26], [-17.99, 4.38, 27.27], [-17.96, 2.87, 29.15], [-0.05, 1.56, 29.2], [-18.14, 5.15, 43.34], [-14.85, 5.16, 42.99], [-16.43, 2.31, 43.0], [-15.64, 3.73, 40.69], [-18.13, 2.32, 40.71], [-15.63, 0.9, 40.69], [-18.13, 5.15, 38.39], [-14.81, 5.15, 38.39], [-16.47, 2.31, 38.39], [-15.6, 3.72, 36.09], [-18.13, 2.31, 36.08], [-15.6, 0.89, 36.1], [-18.13, 5.14, 33.75], [-14.77, 5.12, 33.76], [-16.34, 2.29, 33.83], [-15.62, 3.66, 31.37], [-18.14, 2.53, 31.72], [-15.75, 0.73, 31.55], [-13.14, 2.32, 43.34], [-9.85, 2.33, 42.99], [-11.44, 5.15, 43.0], [-10.64, 0.89, 40.69], [-13.14, 5.15, 40.71], [-10.64, 3.73, 40.69], [-13.14, 2.31, 38.39], [-9.81, 2.31, 38.39], [-11.47, 5.15, 38.39], [-10.66, 0.9, 36.09], [-13.13, 5.15, 36.06], [-10.64, 3.74, 36.07], [-13.11, 2.3, 33.27], [-9.83, 2.3, 33.82], [-11.5, 5.15, 33.77], [-10.61, 0.9, 31.5], [-13.13, 4.98, 31.1], [-10.56, 3.81, 31.48], [-8.15, 5.15, 43.34], [-4.86, 5.16, 42.99], [-6.44, 2.31, 43.0], [-5.65, 3.73, 40.69], [-8.14, 2.32, 40.71], [-5.64, 0.9, 40.69], [-8.14, 5.15, 38.39], [-4.82, 5.15, 38.39], [-6.48, 2.31, 38.39], [-5.64, 3.75, 36.06], [-8.14, 2.33, 36.08], [-5.63, 0.91, 36.1], [-8.14, 5.15, 33.6], [-4.78, 5.19, 33.76], [-6.44, 2.3, 33.81], [-5.69, 3.83, 31.49], [-8.14, 2.44, 31.57], [-5.67, 0.91, 31.46], [-3.15, 2.32, 43.34], [-19.84, 2.33, 42.99], [-1.45, 5.15, 43.0], [-0.65, 0.89, 40.69], [-3.15, 5.15, 40.71], [-0.65, 3.73, 40.69], [-3.15, 2.31, 38.39], [-19.8, 2.31, 38.39], [-1.48, 5.15, 38.39], [-0.69, 0.9, 36.12], [-3.16, 5.15, 36.06], [-0.69, 3.73, 36.1], [-3.17, 2.33, 33.26], [-19.91, 2.29, 33.85], [-1.52, 5.17, 33.78], [-0.51, 0.76, 31.56], [-3.12, 5.02, 31.09], [-0.69, 3.69, 31.47]], "largest_force_eV_per_A": 0.027}, "run_times": ["structure search with the learned potential PET-MAD and D3 (192 atoms): 625 s on 16 vCPUs (AMD EPYC).", "r²SCAN+rVV10 potentials and edges of a bulk crystal in our DFT code (4 atoms): 7 s on 16 vCPUs (Intel Xeon).", "HSE06 band edges of a bulk crystal in our DFT code (4 atoms): 9 s on 16 vCPUs (AMD EPYC).", "r²SCAN+rVV10 relaxation of a slab in our DFT code, 7 runs (72 to 192 atoms): 87 to 1,720 s each on 16 vCPUs (AMD EPYC, Intel Xeon).", "r²SCAN+rVV10 single point of a slab in our DFT code, 3 runs (192 atoms): 312 to 620 s each on 60 vCPUs (Intel Xeon).", "r²SCAN+rVV10 single point of a slab in our DFT code, 4 runs (72 to 120 atoms): 53 to 262 s each on 16 vCPUs (AMD EPYC)."]}